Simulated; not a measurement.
{"subject": "a clean grain boundary", "material": "C (diamond)", "boundary": "Σ5 (430)/(100)[001] asymmetric tilt boundary", "method": "Plane-wave PAW DFT in our DFT code, at 0 K, without vibrations or spin–orbit coupling. The cell is a periodic bicrystal of 120 atoms, with two equivalent boundaries about 11 Å apart. r²SCAN relaxed its atoms (to 0.01 eV/Å, from a shaken start in place of the program's test for saddles) and its third vector, with the other two held at r²SCAN's bulk lattice. The boundary's energy is the bicrystal's excess over the perfect crystal, on the same k-points in the plane. The work of separation is the energy to part one boundary into two faces in the same repeat, so it has no plastic work and no larger reconstruction. The faces are as the cut leaves them, and may keep part of the boundary. r²SCAN relaxed the faces on a coarser mesh, and their energy is on the bicrystal's. The values in HSE06 and PBEsol are single points on r²SCAN's structures, scaled evenly to each method's own bulk volume. The bicrystal's mesh has 12 k-points (9 in HSE06), a Gaussian smearing of 0.01 eV is extrapolated to none, and the smooth cutoff's middle is 450 eV in r²SCAN, 390 eV in HSE06 and 450 eV in PBEsol. The search for lower electronic states was on for these energies.", "search": "Potentials only proposed the structures. 2,091 trials, many with annealing, varied the grains' slide and the boundary's number of atoms, in repeats of up to 2 coincidence cells. Most ran on Tersoff's and Kumagai's potentials for silicon, scaled to this lattice, and the learned potential PET-MAD ranked the best. The first two searches, which were independent, ended on the same energy. No other form came close on the potential, and r²SCAN relaxed this one. The cut is the weakest that the potential found among 126 flat and wavy ones.", "lab_check": "Our energies of semiconductors' boundaries have no lab check, as we found no usable measurement in Si or Ge.", "our_tests": "These are of samples from all our crystals. Of 62 boundaries searched again, about three times as long and from other seeds, 4 fell by 3 to 5% in energy and no other by over 1%. In 30, grains 1.7 times as thick changed the energy by 1.3% on average (at most 6.5%), and the excess volume by 0.03 Å (10% of its mean). Relaxing 13 again, with no symmetry and the program's own tolerances and test for saddles, left 12 within 0.5%, while one grain of the other transformed. On six, VASP's r²SCAN was within 3% of our DFT code's in the work of separation, and in the energy within 4%, or 0.003 J/m² for a twin of 0.02.", "doubts": ["Its work of separation is an upper bound, as a larger repeat or a further search may find a weaker cut."], "geometry": {"disorientation_deg": 36.9, "lower_grain's_directions": {"x": "[001]", "y": "[3-40]"}, "r²SCAN_lattice_constants_A": [3.56, 3.56, 3.56], "in_series": ["the misorientation of the (310) twin, on other planes through [001], at 18.4° (the plane's inclination to (310))"]}, "boundary_energy_J_m2": {"r²SCAN": 2.986, "HSE06": 3.024, "PBEsol": 2.835}, "work_of_separation_J_m2": {"r²SCAN": 8.13, "HSE06": 8.64, "PBEsol": 8.44}, "agreement": "The methods agree on the sign of the boundary's energy, and span 6% of r²SCAN's value. The methods agree on the sign of the work of separation, and span 6% of r²SCAN's value.", "r²SCAN_plain_faces": {"about": "r²SCAN relaxed the perfect crystal's slab, 14 Å thick or more and in its smallest repeat, at the flat cut on this plane that the potential found weakest. Where the grains' planes differ, it's the mean of their two slabs. They weren't rebuilt, and here lie well above the faces that the boundary's own cut leaves. The work to those faces is the work of that cleaving less the boundary's energy.", "work_of_cleaving_the_perfect_crystal_J_m2": 14.62, "work_of_separation_to_those_faces_J_m2": 11.63}, "r²SCAN_form": {"about": "A bond joins atoms within 1.93 Å. An atom is disturbed if its nearest shells, of twelve or more atoms, lie, as a root mean square, over a tenth of the shortest bond from their places in either grain. A hole's radius is the distance from its middle to the nearest nucleus. Counts are for one boundary.", "excess_volume_A3_per_A2": 0.11, "repeat_in_coincidence_cells": 1, "repeat's_area_A2": 31.7, "the_boundary's_plane_is": "no mirror or glide plane", "disturbed_atoms_per_nm2": 85.2, "net_bonds_missing_per_nm2": 0.0, "bonds_cut_in_separation_per_nm2": 25.2, "shortest_distances_A": {"bicrystal": {"C–C": 1.48}, "bulk": {"C–C": 1.54}}, "roomiest_hole's_radius_A": {"bicrystal": 1.67, "bulk": 1.54}}, "r²SCAN_sites": {"about": "The 12 most disturbed of the boundary's unlike sites, and then the bulk's.", "columns": ["element", "height_over_the_boundary_A", "in_each_repeat", "bonds", "shortest_bond_A", "mean_bond_A", "voronoi_volume_A3", "bader_charge_e"], "rows": [["C", 1.07, 1, 4, 1.54, 1.57, 6.0, -0.02], ["C", -0.31, 1, 4, 1.52, 1.57, 6.0, -0.03], ["C", -0.73, 1, 4, 1.51, 1.56, 5.9, -0.03], ["C", 1.08, 1, 4, 1.51, 1.57, 6.0, -0.02], ["C", -0.96, 1, 4, 1.51, 1.57, 6.0, -0.03], ["C", 0.15, 1, 4, 1.48, 1.54, 5.6, -0.02], ["C", -0.79, 1, 4, 1.49, 1.54, 5.7, -0.01], ["C", -1.35, 1, 4, 1.51, 1.53, 5.7, -0.02], ["C", 1.95, 1, 4, 1.51, 1.54, 5.7, -0.02], ["C", -0.25, 1, 4, 1.51, 1.53, 5.5, 0.03], ["C", 0.89, 1, 4, 1.51, 1.57, 6.1, 0.0], ["C", -0.43, 1, 4, 1.51, 1.58, 6.1, 0.0], ["C", "bulk", null, 4, 1.54, 1.54, 5.6, 0.0]]}, "band_edges_eV": {"about": "The bicrystal's levels are of its sampled k-points alone, which can miss their extremes by tenths of an eV, and a level within about 0.05 eV of an edge can't be told from it. The grains' edges are the perfect crystal's, aligned by the potentials at the atoms in their middles, and where the grains differ, the edge nearer to midgap is taken, and their offset alone narrows the cell's gap. A level beyond its edge, or a gap wider than the crystal's, comes from that sampling or the thin grains, and means only that no level was found in the gap there.", "r²SCAN": {"gap": 4.16, "the_perfect_crystal's_gap": 4.36, "highest_filled_level_over_the_valence_edge": -0.26, "lowest_empty_level_over_the_conduction_edge": -0.46}, "HSE06": {"gap": 5.13, "the_perfect_crystal's_gap": 5.36, "highest_filled_level_over_the_valence_edge": -0.27, "lowest_empty_level_over_the_conduction_edge": -0.48}, "PBEsol": {"gap": 3.83, "the_perfect_crystal's_gap": 4.04, "highest_filled_level_over_the_valence_edge": -0.24, "lowest_empty_level_over_the_conduction_edge": -0.44}}, "r²SCAN_structure": {"about": "The relaxed bicrystal, in Cartesian Å. One boundary lies at z = 10.79, and the other at about 1.", "cell": [[3.56, 0.0, 0.0], [1.78, 8.9, 0.0], [-1.02, 3.638, 21.582]], "atoms": ["C 3.61 4.85 0.06", "C 3.70 1.22 0.06", "C 1.00 2.21 0.81", "C 2.68 3.90 0.88", "C 1.41 6.93 1.21", "C 4.28 5.58 1.26", "C 4.02 8.18 1.27", "C 3.03 0.57 1.39", "C 3.38 2.83 1.68", "C 2.17 1.77 1.74", "C 1.94 4.71 1.91", "C 3.12 5.66 2.30", "C 2.28 6.90 2.44", "C 3.13 8.11 2.55", "C 2.23 9.34 2.71", "C 1.36 1.66 2.99", "C 0.46 2.93 3.08", "C 1.31 4.20 3.25", "C 3.97 5.42 3.54", "C 1.34 6.68 3.67", "C 4.01 7.93 3.82", "C 4.90 9.16 3.99", "C 2.23 1.50 4.20", "C 3.11 2.76 4.33", "C 2.22 4.01 4.50", "C 3.10 5.25 4.75", "C 2.22 6.50 4.92", "C 3.12 7.75 5.07", "C 2.23 8.99 5.25", "C 1.34 1.33 5.43", "C 0.45 2.58 5.58", "C 1.34 3.83 5.76", "C 4.00 5.07 5.99", "C 1.33 6.32 6.16", "C 4.00 7.57 6.31", "C 1.33 8.81 6.50", "C 2.22 1.15 6.68", "C 3.12 2.40 6.83", "C 2.24 3.65 6.99", "C 3.12 4.89 7.24", "C 2.23 6.14 7.42", "C 3.11 7.40 7.55", "C 2.22 8.64 7.76", "C 3.11 9.87 7.93", "C 0.44 2.22 8.07", "C 1.37 3.48 8.21", "C 0.47 4.70 8.49", "C 1.32 5.97 8.66", "C 3.98 7.24 8.76", "C 1.33 8.46 9.04", "C 3.99 9.69 9.19", "C 3.06 2.00 9.31", "C 2.22 3.25 9.44", "C 3.40 4.19 9.83", "C 3.17 7.13 10.00", "C 1.96 6.07 10.06", "C 2.31 8.33 10.36", "C 3.10 9.62 10.48", "C 1.06 3.32 10.48", "C 0.37 1.97 10.54", "C 2.66 5.00 10.87", "C 0.78 6.69 10.94", "C 1.64 7.68 11.68", "C 1.73 4.05 11.69", "C 3.53 5.80 11.81", "C 3.77 9.71 11.86", "C 1.43 10.80 11.87", "C 2.57 3.11 12.61", "C 2.61 6.75 12.62", "C 0.85 8.55 12.64", "C 0.83 4.90 12.64", "C 2.60 10.27 12.74", "C 3.49 7.63 13.52", "C -0.07 4.01 13.52", "C 1.72 5.83 13.52", "C 1.67 2.30 13.59", "C 1.75 9.35 13.60", "C 2.61 4.93 14.41", "C 0.83 6.72 14.41", "C 0.81 3.17 14.45", "C 4.39 10.28 14.46", "C 2.62 8.48 14.46", "C -0.06 5.82 15.31", "C 1.71 4.06 15.32", "C 1.72 7.59 15.33", "C 1.71 11.17 15.34", "C 3.50 9.38 15.34", "C 0.82 4.94 16.21", "C 2.60 6.71 16.22", "C 2.60 3.16 16.22", "C 2.61 10.27 16.22", "C 0.83 8.49 16.23", "C -0.07 4.05 17.10", "C 3.49 11.17 17.10", "C 1.72 9.38 17.11", "C 1.72 5.83 17.11", "C 3.50 7.59 17.11", "C 0.82 3.16 17.99", "C 0.83 10.27 17.99", "C 2.60 4.95 18.00", "C 2.61 8.48 18.00", "C 0.82 6.71 18.02", "C 1.70 4.06 18.87", "C 1.71 11.16 18.87", "C 3.51 9.37 18.87", "C -0.07 5.82 18.92", "C 1.71 7.60 18.92", "C 4.34 12.09 19.73", "C 2.65 10.24 19.74", "C 2.60 6.71 19.81", "C 0.83 4.91 19.81", "C 0.83 8.52 19.81", "C 3.50 11.17 20.59", "C -0.07 7.64 20.69", "C -0.09 3.99 20.69", "C 1.71 5.79 20.71", "C 1.75 9.42 20.72", "C 1.11 10.64 21.46", "C 2.33 11.73 21.47", "C 0.79 6.74 21.52"]}, "notes_on_the_results": {"doubts": ["In r²SCAN, HSE06 and PBEsol the cleaved cell is spin-polarised."]}, "run_times": ["search for the boundary's low forms, on Tersoff's potential for silicon (in LAMMPS) and the learned potential PET-MAD: 1,241 s on 16 vCPUs (AMD EPYC).", "search for the boundary's low forms, on Kumagai's potential for silicon (in LAMMPS) and the learned potential PET-MAD: 1,389 s on 16 vCPUs (AMD EPYC).", "r²SCAN relaxation of the bulk, in our DFT code (2 atoms): 4 s on 16 vCPUs (AMD EPYC).", "r²SCAN relaxation of one form of the boundary, with single points of it and of the perfect crystal, in our DFT code (120 atoms): 40 s on 16 vCPUs (AMD EPYC).", "r²SCAN single points of the bicrystal and the perfect crystal, in our DFT code (120 atoms): 89 s on 16 vCPUs (Intel Xeon).", "search for the weakest cut, on the learned potential PET-MAD (120 atoms): 79 s on 16 vCPUs (AMD EPYC).", "r²SCAN relaxation and single point of the cleaved cell, in our DFT code, 2 runs (80 to 120 atoms): 505 to 1,487 s each on 16 vCPUs (Intel Xeon).", "HSE06 relaxation of the bulk, in our DFT code (2 atoms): 16 s on 16 vCPUs (AMD EPYC).", "HSE06 single points of the bicrystal and the perfect crystal, in our DFT code (120 atoms): 35 s on one H100.", "HSE06 single point of the cleaved cell, in our DFT code (120 atoms): 52 s on one H100.", "PBEsol relaxation of the bulk, in our DFT code (2 atoms): 5 s on 16 vCPUs (AMD EPYC).", "PBEsol single points of the bicrystal and the perfect crystal, in our DFT code (120 atoms): 66 s on 16 vCPUs (Intel Xeon).", "PBEsol single point of the cleaved cell, in our DFT code (120 atoms): 299 s on 16 vCPUs (AMD EPYC).", "search for the perfect crystal's weakest flat cut, on the learned potential PET-MAD (80 atoms): 48 s on 8 vCPUs (AMD EPYC).", "r²SCAN relaxation and single point of the cleaved cell, in our DFT code (16 atoms): 292 s on 8 vCPUs (Intel Xeon)."]}